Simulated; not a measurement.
{"series": "Diffusion of Sn along the Σ3 (111)[1-10] symmetric tilt boundary of metals", "what_changes": "the host", "about": "These values are gathered from the members' own records, and the series may have further members that aren't given here. A pair of members is compared in the methods that have both. The methods disagree on it if two put it in opposite orders, each by more than any stated margin, and it's otherwise too close to tell if one is within that margin. Signs are counted likewise. A percentage is null where the mean size is within the margin. Agreement between methods doesn't show that they're right.", "quantities": [{"quantity": "activation energy in the easiest direction, in eV", "methods_and_checks": ["r²SCAN forms and saddles in the DFT code, from a learned potential's search, with the other methods as single points on those structures, scaled to their own lattices. They're at 0 K, with one defect in a small periodic cell. Each activation energy counts from the lowest state in its own cell, so a boundary that binds the mover can have a higher one than the crystal and still carry more. H, B, C, N and O were made to travel only as interstitials. This sort missed its lab check, of activation energies in metals. Differences between guests in one metal were off by 0.41 eV, or 148% of their measured size. Differences between metals' self-diffusion were off by 0.50 eV, or 54% of their measured size. Most guests' measurements are of the triple product, which includes segregation, and were compared with the route's top over the guest in the perfect crystal. The median of three of our higher-energy boundaries stood for a polycrystal. Each was taken in its easiest direction, though a real polycrystal needs the harder ones too."], "members": [{"member": "Mo (bcc)", "r²SCAN": 2.08, "PBEsol": 1.85, "RPBE": 1.81}, {"member": "Rh (fcc)", "r²SCAN": 3.09, "PBEsol": 3.38, "RPBE": 2.85}, {"member": "Ir (fcc)", "r²SCAN": 3.28, "PBEsol": 3.59, "RPBE": 3.05}], "agreement": {"margin": 0.05, "all methods": {"on_each_member's_sign": {"agree": 3, "disagree": 0}, "on_each_pair's_order": {"agree": 3, "disagree": 0}}, "PBEsol against r²SCAN": {"on_each_member's_sign": {"agree": 3, "disagree": 0}, "on_each_pair's_order": {"agree": 3, "disagree": 0}, "mean_difference": 0.123, "mean_absolute_difference_as_percent_of_the_mean_size": 9.8, "mean_absolute_difference_in_changes_between_members_as_percent_of_their_mean_size": 45.0}, "RPBE against r²SCAN": {"on_each_member's_sign": {"agree": 3, "disagree": 0}, "on_each_pair's_order": {"agree": 3, "disagree": 0}, "mean_difference": -0.247, "mean_absolute_difference_as_percent_of_the_mean_size": 8.8, "mean_absolute_difference_in_changes_between_members_as_percent_of_their_mean_size": 3.3}}}, {"quantity": "segregation energy of the lowest state, in eV (negative where it's bound)", "methods_and_checks": ["r²SCAN forms and saddles in the DFT code, from a learned potential's search, with the other methods as single points on those structures, scaled to their own lattices. They're at 0 K, with one defect in a small periodic cell. Each activation energy counts from the lowest state in its own cell, so a boundary that binds the mover can have a higher one than the crystal and still carry more. H, B, C, N and O were made to travel only as interstitials. This sort missed its lab check, of activation energies in metals. Differences between guests in one metal were off by 0.41 eV, or 148% of their measured size. Differences between metals' self-diffusion were off by 0.50 eV, or 54% of their measured size. Most guests' measurements are of the triple product, which includes segregation, and were compared with the route's top over the guest in the perfect crystal. The median of three of our higher-energy boundaries stood for a polycrystal. Each was taken in its easiest direction, though a real polycrystal needs the harder ones too."], "members": [{"member": "Mo (bcc)", "r²SCAN": -1.12, "PBEsol": -0.99, "RPBE": -1.04}, {"member": "Rh (fcc)", "r²SCAN": -0.04, "PBEsol": -0.03, "RPBE": -0.03}, {"member": "Ir (fcc)", "r²SCAN": -0.1, "PBEsol": -0.12, "RPBE": -0.1}], "agreement": {"margin": 0.05, "all methods": {"on_each_member's_sign": {"agree": 2, "disagree": 0, "too_close_to_tell": 1}, "on_each_pair's_order": {"agree": 3, "disagree": 0}}, "PBEsol against r²SCAN": {"on_each_member's_sign": {"agree": 2, "disagree": 0, "too_close_to_tell": 1}, "on_each_pair's_order": {"agree": 3, "disagree": 0}, "mean_difference": 0.04, "mean_absolute_difference_as_percent_of_the_mean_size": 12.7, "mean_absolute_difference_in_changes_between_members_as_percent_of_their_mean_size": 13.9}, "RPBE against r²SCAN": {"on_each_member's_sign": {"agree": 2, "disagree": 0, "too_close_to_tell": 1}, "on_each_pair's_order": {"agree": 3, "disagree": 0}, "mean_difference": 0.03, "mean_absolute_difference_as_percent_of_the_mean_size": 7.1, "mean_absolute_difference_in_changes_between_members_as_percent_of_their_mean_size": 7.4}}}, {"quantity": "activation energy in the easiest direction less the perfect crystal's, in eV", "methods_and_checks": ["r²SCAN forms and saddles in the DFT code, from a learned potential's search, with the other methods as single points on those structures, scaled to their own lattices. They're at 0 K, with one defect in a small periodic cell. Each activation energy counts from the lowest state in its own cell, so a boundary that binds the mover can have a higher one than the crystal and still carry more. H, B, C, N and O were made to travel only as interstitials. This sort missed its lab check, of activation energies in metals. Differences between guests in one metal were off by 0.41 eV, or 148% of their measured size. Differences between metals' self-diffusion were off by 0.50 eV, or 54% of their measured size. Most guests' measurements are of the triple product, which includes segregation, and were compared with the route's top over the guest in the perfect crystal. The median of three of our higher-energy boundaries stood for a polycrystal. Each was taken in its easiest direction, though a real polycrystal needs the harder ones too."], "members": [{"member": "Mo (bcc)", "r²SCAN": -2.08, "PBEsol": -2.14, "RPBE": -1.9}, {"member": "Rh (fcc)", "r²SCAN": -0.33, "PBEsol": -0.37, "RPBE": -0.32}, {"member": "Ir (fcc)", "r²SCAN": -0.6, "PBEsol": -0.62, "RPBE": -0.57}], "agreement": {"margin": 0.05, "all methods": {"on_each_member's_sign": {"agree": 3, "disagree": 0}, "on_each_pair's_order": {"agree": 3, "disagree": 0}}, "PBEsol against r²SCAN": {"on_each_member's_sign": {"agree": 3, "disagree": 0}, "on_each_pair's_order": {"agree": 3, "disagree": 0}, "mean_difference": -0.04, "mean_absolute_difference_as_percent_of_the_mean_size": 4.0, "mean_absolute_difference_in_changes_between_members_as_percent_of_their_mean_size": 2.3}, "RPBE against r²SCAN": {"on_each_member's_sign": {"agree": 3, "disagree": 0}, "on_each_pair's_order": {"agree": 3, "disagree": 0}, "mean_difference": 0.0733, "mean_absolute_difference_as_percent_of_the_mean_size": 7.3, "mean_absolute_difference_in_changes_between_members_as_percent_of_their_mean_size": 9.7}}}, {"quantity": "activation energy of that mover's dilute flux in the easiest direction less the perfect crystal's, in eV (with the segregation energy counted)", "methods_and_checks": ["r²SCAN forms and saddles in the DFT code, from a learned potential's search, with the other methods as single points on those structures, scaled to their own lattices. They're at 0 K, with one defect in a small periodic cell. Each activation energy counts from the lowest state in its own cell, so a boundary that binds the mover can have a higher one than the crystal and still carry more. H, B, C, N and O were made to travel only as interstitials. This sort missed its lab check, of activation energies in metals. Differences between guests in one metal were off by 0.41 eV, or 148% of their measured size. Differences between metals' self-diffusion were off by 0.50 eV, or 54% of their measured size. Most guests' measurements are of the triple product, which includes segregation, and were compared with the route's top over the guest in the perfect crystal. The median of three of our higher-energy boundaries stood for a polycrystal. Each was taken in its easiest direction, though a real polycrystal needs the harder ones too."], "members": [{"member": "Mo (bcc)", "r²SCAN": -3.2, "PBEsol": -3.12, "RPBE": -2.94}, {"member": "Rh (fcc)", "r²SCAN": -0.37, "PBEsol": -0.4, "RPBE": -0.34}, {"member": "Ir (fcc)", "r²SCAN": -0.71, "PBEsol": -0.74, "RPBE": -0.67}], "agreement": {"margin": 0.05, "all methods": {"on_each_member's_sign": {"agree": 3, "disagree": 0}, "on_each_pair's_order": {"agree": 3, "disagree": 0}}, "PBEsol against r²SCAN": {"on_each_member's_sign": {"agree": 3, "disagree": 0}, "on_each_pair's_order": {"agree": 3, "disagree": 0}, "mean_difference": 0.00667, "mean_absolute_difference_as_percent_of_the_mean_size": 3.3, "mean_absolute_difference_in_changes_between_members_as_percent_of_their_mean_size": 3.9}, "RPBE against r²SCAN": {"on_each_member's_sign": {"agree": 3, "disagree": 0}, "on_each_pair's_order": {"agree": 3, "disagree": 0}, "mean_difference": 0.11, "mean_absolute_difference_as_percent_of_the_mean_size": 7.7, "mean_absolute_difference_in_changes_between_members_as_percent_of_their_mean_size": 8.1}}}]}